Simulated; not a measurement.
{"formula": "Ca2Al2Se5", "space_group": "P-3m1", "property": "effective masses", "method": {"name": "r²SCAN+rVV10 without spin–orbit coupling or phonons, as the bare bands' conductivity masses, averaged over each edge's carriers at 300 K", "program": "The DFT code and BoltzTraP2 26.3.1", "known_error": "In our tests against HSE06 with spin–orbit coupling, r²SCAN's mean masses were 8% off for the electrons of 12 semiconductors and 13% off for the holes of nine, which were mostly too light."}, "notes": ["A carrier's mass is the harmonic mean over directions.", "The distance to the next band is the least at one k-point, among the states within 0.1 eV of the edge.", "Spin–orbit coupling splits a degenerate valence top, and can make the holes' density-of-states mass lighter.", "Values are capped at 50 mₑ. A heavier mass is only rough, and the interpolation's noise can make it far too light.", "The remaining notes are on the crystal's structure and ground state.", "The gap in r²SCAN+rVV10 is typically 20 to 30% too narrow, by our tests."], "values": {"electron_mass_mₑ": 0.24, "electron_masses_by_direction_mₑ": {"in the ab plane": 0.19, "along c": 0.51}, "electron_density_of_states_mass_mₑ": 0.25, "effective_density_of_conduction_states_at_300_K_per_cm3": 3.1e+18, "conduction_bottom_at": "Γ", "distance_to_the_next_conduction_band_eV": 0.26, "hole_mass_mₑ": 1.1, "hole_masses_by_direction_mₑ": {"in the ab plane": 0.72, "along c": "over 50"}, "hole_density_of_states_mass_mₑ": 2.3, "effective_density_of_valence_states_at_300_K_per_cm3": 8.9e+19, "valence_top_at": "Γ", "distance_to_the_next_valence_band_eV": 0.0}, "structure": {"cell": {"a": 4.006, "c": 16.669}, "sites": [["Ca", "2d", "1/3", "2/3", 0.1056], ["Al", "2d", "1/3", "2/3", 0.6582], ["Se", "1a", 0, 0, 0], ["Se", "2d", "1/3", "2/3", 0.4013], ["Se", "2d", "1/3", "2/3", 0.7949]], "relaxed_in": "r²SCAN+rVV10", "starting_structure": "a guess, made by putting other elements into another crystal's structure, and relaxing or resizing it with learned potentials"}, "ground_state": {"method": "r²SCAN+rVV10", "program": "dft", "energy_above_hull_meV_per_atom": 85, "magnetic_order": "none"}, "notes_on_the_results": {"notes": ["Holes, whose edge lies at Γ: 0.72 mₑ in the ab plane and 640 along c, with a harmonic mean of 1.08. Their density-of-states mass, with all bands and valleys, is 2.33 mₑ. Two bands meet at the edge, to within 5 meV."]}, "run_times": {"this_property": ["r²SCAN+rVV10 single point with band energies, 3 runs (9 atoms, 72 k-points): from 11 s (bands at 36 k-points) to 15 s (bands at 52 k-points) on 4 vCPUs (AMD EPYC), summing to 37 s.", "r²SCAN+rVV10 single point with band energies, 3 runs (9 atoms, 72 k-points): from 10 s (bands at 65 k-points) to 11 s (bands at 320 k-points) on 16 vCPUs (AMD EPYC), summing to 32 s.", "BoltzTraP2, band interpolation and Boltzmann transport (9 atoms, 6 bands, 153 irreducible k-points): 16 s on 4 vCPUs (AMD EPYC).", "Together these used 12 vCPU-minutes."]}}